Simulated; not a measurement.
{"property": "local vibrational modes of a defect", "host": "3C-SiC", "formula": "SiC", "defect": "N on a site of C paired with a vacancy of C", "symbol": "N_C–v_C", "charge": "-1", "space_group_of_the_host": "F-43m", "series": ["Local modes of N on a site of C paired with another defect, in 3C-SiC", "Local modes of N_C–v_C in 3C-SiC, by charge", "Local modes of N_C–v_C(-1) across hosts"], "method": "Every value is calculated by DFT, and not measured, in the plane-wave PAW program VASP 6.6.1, and is in the meta-GGA r²SCAN unless it's under another method's name. The cell has 90 sites, on the lattice of r²SCAN in our DFT code, with one mean-value k-point, a cutoff of 500 eV and the PAW files C_GW_new, N_GW_new and Si. Its charge has a uniform background, and its forces no correction for that. Each run began with a rough one in PBEsol, from neutral atoms, whose mismatch in charge can set off a BRMIX warning there. The form and spin that it starts from were the lowest at this charge in HSE06, in a search of many sites, shapes and spins in our DFT code, on an earlier build, in which this charge is stable for some Fermi levels. That leaves out states whose carrier spreads into the host's bands. Such a search misses a lower form in about 4% of cases. r²SCAN relaxed that start, and moved the light atom (N#1) by ±0.02 Å along three axes. The other force constants began as the perfect supercell's in r²SCAN, with guessed springs for new bonds. Those that a local mode needs were then calculated, by further moves along it, until at least 95% of it lay along calculated moves. That analysis is by our own code. To compare methods, the screened hybrid HSE06 and the GGAs PBEsol and RPBE were each set to relax the defect in that cell, and to move one light atom there along its stiffest axis. All keep that one lattice. Each method's own would change its values. There is no dispersion term, spin–orbit coupling, temperature or zero-point expansion of the lattice.", "lab_check": "For modes of heavier atoms, r²SCAN passed a check against 45 measured lines in semiconductors, with none in an oxide. It found no mode for one. Its harmonic values of the rest were 2.0% off on average and 9% at worst, and its changes between defects in one host were 8% off, with the right sign in 269 of the 270 that were over 3%. HSE06 was about 2% off, and PBEsol and RPBE 3 to 4% too low. Over both H and heavier atoms, 45 isotope shifts were 4.6% off. Most of the measured lines were read in abstracts, reviews and tables, and no mode in a gap of the host's bands was among them.", "known_error": "In 95 defects in oxides, nitrides and other crystals with wide gaps, a cell of about twice this size changed local modes by 0.5% on average and 2.6% at most, but for one that relaxed otherwise. A 2×2×2 k-mesh changed those of about 120 defects by 0.2% on average and 3% at most. Harder PAW files at 950 eV changed 115 defects' modes by 0.5% on average and 7% at most. Moving every atom changed three defects' by at most 0.2%. A mode near a band's edge can count as local in one cell and not in another, and one can be missed if it's weakly localised, above all in a gap, or if it lies mostly on a displaced neighbour. Under 1,000 cm⁻¹ HSE06's values, which come from its forces, are now and then rough. ", "definitions": "A local mode here lies outside the perfect crystal's phonon bands (over 1% above their top, or in a gap and 2.5% clear of them), and has at least 30% of its kinetic energy on the light atoms and their neighbours. The defect's other atoms may have modes of their own, which are given apart, and only where they were calculated and lie over 2% above the bands. The point group is that of the atoms within about 3 Å of the defect, to 0.05 Å. Modes that it makes degenerate are given as one, at their mean, since the cell's shape and its k-points can split them, and can lower the point group too. Wavenumbers are harmonic unless they're called anharmonic, and are for each element's commonest isotope. Whether a mode shows in infrared absorption or Raman scattering isn't calculated. A light atom's force constants and own wavenumbers are with every other atom held, along its three principal axes, and aren't lines of a spectrum. Its quartiles are those of the wavenumbers among which its kinetic energy along that axis is shared once all atoms move. Inside the host's bands these are rough, since they rest mostly on the perfect crystal's force constants, and are no sharp lines. A small v is a vacancy.", "notes": ["In the search this charge was stable over less than 0.15 eV of Fermi levels in HSE06 and not stable in r²SCAN, so it may not occur in equilibrium."], "structure_in_r²SCAN": {"shape": "One N lies on a 4-fold site of C, with 3 Si at 1.79 to 1.80 Å. A 4-fold site of C is empty, 3.26 Å from the N. Of the host's other atoms, these have drawn together: Si–Si from 3.08 to 2.32 Å, Si–Si from 3.08 to 2.43 Å and Si–Si from 3.08 to 2.43 Å.", "point_group": "Cs", "atoms_Å": {"N#1": "0.000 0.000 0.000", "Si#2": "0.945 1.177 -0.970", "Si#3": "-1.179 -0.956 -0.958", "Si#4": "0.940 -0.972 1.184", "Si#5": "-0.889 1.770 1.769"}, "largest_force_left_eV/Å": 0.005}, "electrons_in_r²SCAN": {"net_spin_μB": 0, "least_gap_within_one_spin_at_the_k_point_eV": 1.22, "energies_of_other_net_spins_above_it_unrelaxed_eV": {"2 μB": 1.13}}, "top_of_the_host's_phonon_bands_in_r²SCAN": "965 cm⁻¹, from the force constants of a perfect cell of 216 sites. Those lack the long-range field of the longest longitudinal optical waves, which may lie higher, or in a gap. Without that field a gap among the optical bands can also close, and a mode in it then isn't listed.", "local_modes": "In r²SCAN none was found about N#1, whose motion is shared among the host's own modes, or only weakly localised.", "light_atoms_in_r²SCAN": [{"atom": "N#1", "neighbours_Å": {"Si#2": 1.795, "Si#3": 1.795, "Si#4": 1.797}, "principal_axes": [{"axis": "-0.23 -0.78 0.58", "force_constant_eV/Å²": 26.3, "own_wavenumber_cm⁻¹": 714, "quartiles_cm⁻¹": [740, 750, 790]}, {"axis": "0.81 0.17 0.56", "force_constant_eV/Å²": 25.8, "own_wavenumber_cm⁻¹": 708, "quartiles_cm⁻¹": [740, 740, 780]}, {"axis": "-0.54 0.60 0.59", "force_constant_eV/Å²": 10.7, "own_wavenumber_cm⁻¹": 455, "quartiles_cm⁻¹": [370, 470, 470]}]}], "own_wavenumber_of_N#1_along_its_stiffest_axis": {"by_method_cm⁻¹": {"r²SCAN": 714, "HSE06": 722, "PBEsol": 694, "RPBE": 696}, "methods'_range_as_%_of_their_mean": 3.9}, "bonds_by_method_Å": {"mean from N#1 to Si#2, Si#3 and Si#4": {"r²SCAN": 1.796, "HSE06": 1.795, "PBEsol": 1.805, "RPBE": 1.807}}, "host_crystal": {"primitive_cell_Å": ["2.1783 -2.1783 0.0000", "-2.1783 0.0000 -2.1783", "2.1783 2.1783 0.0000"], "supercell_matrices": {"90 sites": [[1, 2, 4], [-1, 3, 1], [-4, -3, -2]]}}, "run_times": ["r²SCAN relaxation, force constants and local modes, in VASP, in the small cell (89 atoms): 768 s on 16 vCPUs (AMD EPYC).", "HSE06 relaxation and displacements, in VASP, in the small cell (89 atoms): 681 s on 16 vCPUs (Intel Xeon).", "PBEsol relaxation and displacements, in VASP, in the small cell (89 atoms): 207 s on 16 vCPUs (Intel Xeon).", "RPBE relaxation and displacements, in VASP, in the small cell (89 atoms): 210 s on 16 vCPUs (AMD EPYC).", "r²SCAN single point at another spin, in VASP, in the small cell (89 atoms): 97 s on 16 vCPUs (AMD EPYC)."]}